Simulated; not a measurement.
{"material": "amorphous Sb₂₃Ge₁₀Si₁₀Te₅₇", "family": "chalcogenide glasses", "design": {"Ge": 10, "As": 0, "Sb": 23, "Si": 10, "Ga": 0, "chalcogens": {"Te": 100}}, "nominal_atomic_percent": {"Sb": 23, "Ge": 10, "Si": 10, "Te": 57.0}, "method": "One small cell of this glass, which a learned potential quenched from the melt. r²SCAN-D3 in the DFT code relaxed the atoms without spin, in a cell whose volume the potential had set, and HSE06 was run on the result. A gap lies between a cell's highest filled and lowest empty levels at Γ. The gap without tail states leaves about four orbitals per hundred atoms out of each band. The formation energy is from the elements' crystals, with no correction. The quench is many orders of magnitude faster than any real melt's, and the glass has no hydrogen or pores, so a deposited film may be denser or lighter. This composition may crystallise or unmix when it is really melted. In tests r²SCAN-D3 lowered the potential's resting cells by 20 to 75 meV/atom, so the potential's structures are approximate.", "check_against_measurements": "None of these values has been checked against measurements.", "atoms_in_the_cell": {"Ge": 8, "Sb": 18, "Si": 8, "Te": 45}, "shows_crystalline_order": false, "formation_energy_ev_per_atom": 0.027, "r2scan_gap_ev": 0.3, "r2scan_gap_without_tail_states_ev": 1.054, "hse06_gap_ev": 0.416, "hse06_gap_without_tail_states_ev": 1.33, "relaxation": {"converged": true, "steps": 14, "energy_change_ev": -2.176, "largest_force_left_ev_per_angstrom": 0.058}, "structure_from_the_learned_potential": {"cubic_cell_side_angstrom": 13.961, "positions_angstrom": {"Ge": [[9.538, 9.29, 3.087], [3.417, 0.806, 5.719], [5.676, 5.37, 12.81], [11.04, 12.224, 5.588], [8.159, 5.029, 3.606], [5.543, 7.064, 7.365], [7.6, 2.461, 11.071], [12.617, 11.377, 7.27]], "Sb": [[10.285, 12.995, 1.41], [8.747, 9.967, 8.559], [1.74, 4.534, 9.561], [2.66, 7.113, 10.757], [13.62, 1.293, 8.705], [0.31, 9.947, 5.731], [1.046, 10.905, 12.517], [13.704, 0.393, 3.666], [11.672, 4.522, 6.284], [4.306, 4.881, 6.314], [1.326, 7.206, 3.708], [1.837, 8.745, 7.962], [4.477, 3.737, 9.046], [5.106, 12.866, 13.689], [8.167, 7.46, 6.893], [4.125, 8.323, 0.677], [9.576, 4.328, 13.861], [6.471, 1.473, 0.564]], "Si": [[6.55, 11.987, 1.741], [13.367, 12.647, 9.181], [11.625, 6.117, 2.806], [11.101, 4.038, 10.526], [2.727, 11.37, 2.809], [5.67, 13.786, 8.397], [2.742, 3.366, 2.878], [11.682, 9.717, 10.789]], "Te": [[1.264, 9.539, 1.82], [3.703, 9.915, 12.328], [7.952, 13.771, 2.975], [11.778, 12.231, 11.148], [2.451, 13.4, 1.336], [13.87, 5.779, 1.704], [11.823, 11.295, 3.218], [7.176, 3.366, 5.419], [12.41, 5.487, 8.942], [5.412, 6.761, 10.02], [7.305, 7.579, 4.167], [11.0, 1.671, 9.693], [11.718, 7.157, 5.136], [12.406, 1.144, 1.304], [0.879, 2.072, 11.112], [3.734, 5.795, 3.115], [10.314, 7.488, 1.168], [2.986, 5.838, 13.389], [9.434, 8.828, 11.408], [10.559, 3.81, 3.024], [1.66, 5.975, 6.852], [7.707, 1.23, 8.743], [4.728, 1.959, 3.528], [1.659, 11.63, 9.722], [2.033, 12.134, 5.179], [6.726, 7.811, 13.62], [12.239, 4.246, 12.769], [0.865, 2.935, 4.558], [8.404, 10.516, 0.82], [4.313, 9.285, 6.801], [11.575, 9.139, 8.254], [13.589, 8.515, 11.949], [5.144, 2.474, 12.041], [8.599, 11.438, 5.989], [5.112, 10.469, 3.18], [11.527, 0.815, 5.53], [6.649, 4.404, 1.443], [5.668, 13.275, 5.957], [2.166, 2.755, 0.536], [9.041, 1.461, 13.139], [8.954, 4.574, 7.275], [7.295, 12.429, 11.776], [8.684, 4.948, 10.998], [5.807, 11.555, 9.624], [3.414, 0.993, 8.661]]}}, "structure_relaxed_by_dft": {"cubic_cell_side_angstrom": 13.961, "positions_angstrom": {"Ge": [[9.537, 9.439, 3.71], [3.556, 0.566, 5.28], [5.696, 5.392, 12.978], [11.261, 12.459, 5.52], [8.004, 5.436, 3.466], [5.32, 7.19, 7.524], [7.658, 2.196, 10.944], [12.68, 11.409, 7.225]], "Sb": [[10.505, 13.215, 1.397], [8.579, 10.342, 8.531], [1.87, 4.113, 9.459], [2.434, 6.73, 10.72], [13.784, 1.317, 8.842], [0.137, 9.852, 5.605], [0.954, 10.913, 12.571], [13.886, 0.312, 3.517], [11.702, 4.669, 6.45], [4.385, 4.933, 6.301], [1.319, 7.112, 3.815], [1.51, 8.464, 7.838], [4.692, 3.759, 8.931], [5.195, 12.75, 13.576], [7.989, 7.685, 7.313], [3.947, 8.344, 0.687], [9.774, 4.452, 0.051], [6.49, 1.387, 0.345]], "Si": [[6.717, 12.029, 1.662], [13.409, 12.646, 9.203], [11.489, 6.044, 2.931], [11.252, 4.111, 10.641], [2.587, 11.411, 2.853], [5.695, 13.631, 8.12], [2.949, 3.311, 2.895], [11.492, 9.787, 10.758]], "Te": [[1.081, 9.666, 1.806], [3.591, 9.875, 12.344], [8.025, 0.029, 2.821], [11.627, 12.314, 10.979], [2.35, 13.569, 1.635], [13.792, 5.356, 2.219], [12.145, 11.574, 3.198], [7.139, 3.593, 5.409], [12.371, 5.713, 9.068], [5.222, 6.771, 10.12], [7.225, 8.208, 4.652], [11.116, 1.758, 9.746], [11.554, 7.286, 5.146], [12.448, 1.364, 1.34], [1.219, 1.951, 11.228], [3.708, 5.811, 2.996], [10.069, 7.164, 1.197], [2.862, 5.836, 13.435], [9.188, 8.962, 11.222], [10.264, 3.841, 3.239], [1.477, 5.84, 6.569], [7.828, 0.93, 8.61], [5.038, 2.081, 3.634], [1.622, 11.527, 9.762], [1.984, 11.906, 5.312], [6.582, 7.823, 13.777], [12.436, 4.555, 12.786], [1.279, 2.682, 4.716], [8.606, 10.467, 1.22], [3.976, 9.303, 6.779], [11.407, 9.348, 8.219], [13.31, 8.596, 12.037], [5.214, 2.185, 11.778], [8.892, 11.384, 5.523], [5.038, 10.53, 2.952], [11.697, 0.999, 5.598], [6.767, 4.222, 1.278], [5.793, 12.897, 5.775], [2.358, 2.722, 0.577], [9.018, 1.16, 12.996], [9.043, 4.468, 7.334], [7.183, 12.242, 11.651], [8.755, 4.782, 11.056], [5.607, 11.433, 9.512], [3.595, 1.14, 8.044]]}}, "run_times": ["a learned potential's quench at 0.5 K/ps in LAMMPS, 4 melts to a run, 4 runs (400 atoms): 5,565 to 5,622 s each on 4 vCPUs (AMD EPYC).", "a learned potential's quench of 6 small cells in LAMMPS (79 atoms): 208 s on 4 vCPUs (AMD EPYC).", "r²SCAN-D3 relaxation, 6 runs (79 atoms): 195 to 694 s each on 16 vCPUs (Intel Xeon).", "r²SCAN-D3 single point, 6 runs (79 atoms): 11 to 30 s each on 16 vCPUs (Intel Xeon).", "HSE06 single point, 6 runs (79 atoms): 41 to 89 s each on 16 vCPUs (Intel Xeon)."]}